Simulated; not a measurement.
{"formula": "FrReF8", "space_group": "P4/nmm", "property": "effective masses", "method": {"name": "r²SCAN without spin–orbit coupling or phonons, as the bare bands' conductivity masses, averaged over each edge's carriers at 300 K", "program": "The DFT code and BoltzTraP2 26.3.1"}, "notes": ["A carrier's mass is the harmonic mean over directions.", "The distance to the next band is the least at one k-point, among the states within 0.1 eV of the edge.", "Spin–orbit coupling on its heavy atoms can change the masses markedly.", "Values are capped at 50 mₑ. A heavier mass is only rough, and the interpolation's noise can make it far too light.", "The remaining notes are on the crystal's structure and ground state.", "Nearly all the compounds of Fr from which the hull is built are copies of like elements' compounds, so a missing competing phase is likelier than usual.", "The gap of a halide in r²SCAN is typically 25 to 35% too narrow, by our tests."], "caution": "Some of these results are doubtful; see the notes after them.", "structure": {"origin_choice": 2, "cell": {"a": 8.033, "c": 5.139}, "sites": [["Fr", "2a", 0.75, 0.25, 0], ["Re", "2c", 0.25, 0.25, 0.3846], ["F", "8i", 0.25, 0.0508, 0.5811], ["F", "8j", 0.1096, 0.1096, 0.1821]], "relaxed_in": "r²SCAN", "starting_structure": "a guess, made by putting other elements into another crystal's structure, with its cell estimated from like compounds, by learned potentials and a fit to DFT's volumes"}, "values": {"electron_mass_mₑ": 16, "electron_masses_by_direction_mₑ": {"in the ab plane": "over 50", "along c": 5.4}, "electron_density_of_states_mass_mₑ": 18, "effective_density_of_conduction_states_at_300_K_per_cm3": 2e+21, "conduction_bottom_at": "Γ", "distance_to_the_next_conduction_band_eV": 0.0, "hole_mass_mₑ": "over 50", "hole_masses_by_direction_mₑ": {"in the ab plane": "over 50", "along c": "over 50"}, "hole_density_of_states_mass_mₑ": 46, "effective_density_of_valence_states_at_300_K_per_cm3": 7.8e+21, "valence_top_at": "M", "distance_to_the_next_valence_band_eV": 0.0}, "ground_state": {"method": "r²SCAN", "program": "dft", "energy_above_hull_meV_per_atom": 0, "magnetic_order": "none"}, "notes_on_the_results": {"notes": ["Electrons, whose edge lies at Γ: 310 mₑ in the ab plane and 5.40 along c, with a harmonic mean of 15.7. Their density-of-states mass, with all bands and valleys, is 18.2 mₑ. At the edge's own wavevector, the next band lies 0.02 eV higher. Among the states within 0.1 eV of the edge, that vertical distance falls to zero.", "The valence band comes within 0.02 eV of its top at Γ too.", "Holes, whose edge lies at M: 68 mₑ in the ab plane and 120 along c, with a harmonic mean of 80. Their band comes within 0.02 eV of that edge at Γ, where the gap counts as direct. Their density-of-states mass, with all bands and valleys, is 45.7 mₑ. Two bands meet at the edge, to within 5 meV.", "HSE06 puts the valence top at A, so the holes' masses may differ from these.", "With spin–orbit coupling the valence top is at A, so the holes' masses may differ from these."], "on_the_method": {"known_error": "We have no test on bands as narrow as its electrons' and holes', whose masses depend strongly on the functional, and whose real carriers often hop as small polarons."}}, "run_times": {"this_property": ["r²SCAN single point with band energies, 2 runs (20 atoms, 24 k-points): 16 s (bands at 1 k-point) and 30 s (bands at 27 k-points) on 4 vCPUs (Intel Xeon).", "r²SCAN single point with band energies, 3 runs (20 atoms, 24 k-points): from 20 s (bands at 97 k-points) to 78 s (bands at 320 k-points) on 16 vCPUs (Intel Xeon), summing to 2.4 min.", "BoltzTraP2, band interpolation and Boltzmann transport (20 atoms, 8 bands, 88 irreducible k-points): 6 s on 4 vCPUs (AMD EPYC).", "Together these used 42 vCPU-minutes."]}}